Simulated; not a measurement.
{"material": "Fm-3m Ag(110) on C2/m Sc₂Si₂O₇(010)", "family": "metals on semiconductors and insulators", "design": {"substrate": "Sc2Si2O7", "film": "Ag", "fit": 1}, "method": "One abrupt interface between two stoichiometric slabs in vacuum, at 0 K, with the film strained to the substrate. Indices are on the axes of each space group's standard setting. Each crystal was relaxed beforehand in r²SCAN+rVV10 in VASP. The learned potential PET-MAD ranked its faces and endings, and with D3 chose the arrangement, and but for magnetic metals and some other magnets set the film's thinning and inner displacements and each slab's far face, which DFT holds as they are. r²SCAN+rVV10 in our DFT code (PAW, 480 eV, dipole correction) relaxed up to 6 Å on each side of the interface, and the same atoms of each slab alone, for up to three pairs of endings. The values are those of the pair with the highest work of separation less the cost of its two cuts, which is the potential's less what the bare slabs gain in DFT. Band edges are those of the unstrained bulk crystals in HSE06, plus any spin–orbit shift from r²SCAN in VASP, lined up by the atoms' potentials in each slab's middle, and followed to the interface along any field there.", "check_against_measurements": {"summary": "The barriers were compared with published measurements on 249 pairs, whatever face was measured and with a pair's two barriers related by its measured gap, and were 0.45 eV off for electrons and 0.53 for holes (root mean square), with the largest misses on wide gaps. Their differences between two substrates under one metal beat predicting none, though for electrons only narrowly without the gaps of over 5 eV, but those between two metals on one substrate didn't: they were 0.44 eV off against 0.38, though 70% of those measured at 0.2 eV or more had the right sign. The works were compared with those of 62 pairs, mostly from liquid drops on ceramics or glass and then raised by 28% (the median by which the solid metals' calculated surface energies exceed their liquids' measured surface tensions), and were 0.76 J/m² too high on average, most of all on nitrides, SiC and diamond, and their differences were worse than predicting none (1.04 against 0.54 J/m²). The dipole is unchecked. Where two metals' barriers were calculated to differ by 0.65 eV or more, the measured difference was typically a third of that, so a ranking of metals is the calculation's, and may not hold in real contacts. The 25 electron barriers that were calculated at 0.6 eV or less, with 1.5 eV or more for holes, were 0.5 eV too low on average. About a fifth of the library was added after this comparison: most of its magnets, ordered alloys and semimetals, every crystal of over 24 atoms, and those with Pr, Nd or a noble gas. Eleven electron barriers with those metals, seven of them Cr's, were then 0.77 eV off, or 0.43 without Cr on BN, which was 2.2 eV too low. Three more were stopped unfinished.", "properties": {"electron barrier": {"bar": "missed, with an error in a change of substrate of 0.63 eV, against a bar of 0.40 and 1.31 for predicting no change", "least_change_taken_as_resolved": "0.65 eV"}, "hole barrier": {"bar": "missed, with an error in a change of substrate of 0.80 eV, against a bar of 0.40 and 1.71 for predicting no change", "least_change_taken_as_resolved": "0.8 eV"}}, "failed": {"a barrier's change between two metals on one substrate": "an error of 0.44 eV, against a bar of 0.40 and 0.38 for predicting no change", "work of separation": "an error in a change of 1.04 J/m², against a bar of 0.45 and 0.54 for predicting no change"}}, "known_limit": "Against measurements of liquid metals on crystals with a gap, this method's works of separation did worse than predicting no change. They are those of ideal, clean faces, and can be many times the measured ones, above all on diamond, SiC and nitrides.", "warnings": ["Nothing tests how far the two crystals would react in time, or whether this interface could be grown. Other faces, endings or oxygen contents can give very different values."], "substrate": {"formula": "Sc2Si2O7", "space_group": "C2/m", "lattice_lengths_A": [6.513, 8.496, 4.681], "face": "(010)", "cells_in_the_ending": 1, "outer_planes_before_relaxing": "ScO₂, Si₂O₃ at 1.6 Å, ScO₂ at 3.1 Å", "on_the_relaxed_bare_face": "each element's outermost atom lies at a depth of 0.0 Å for O, 0.1 Å for Sc and 1.3 Å for Si", "hse06_gap_eV": 6.39, "r2scan_rvv10_gap_without_spin_orbit_coupling_eV": 4.94, "spin_orbit_coupling_included": false, "bare_ionisation_energy_eV": 7.29, "bare_electron_affinity_eV": 0.9}, "film": {"formula": "Ag", "space_group": "Fm-3m", "lattice_lengths_A": [4.083, 4.083, 4.083], "face": "(110)", "cells_in_the_ending": 1, "outer_planes_before_relaxing": "Ag, Ag at 1.4 Å, Ag at 2.9 Å", "note": "The lattice lengths are the unstrained crystal's, and the bare levels the strained film's.", "bare_work_function_eV": 4.22}, "fit": "5 cells of Ag(110) on 2 of Sc₂Si₂O₇(010), with [1-11] along [101], in 59.5 Å² and 150 atoms; the film is strained by +3.5% and −2.5% in the plane and −0.7% along its normal", "values": {"electron_barrier_eV": 2.5, "hole_barrier_eV": 3.89, "work_of_separation_J_per_m2": 0.83, "shortest_distance_across_A": 2.34, "interface_dipole_eV": 0.82}, "standard_errors": {}, "definitions": {"electron_barrier_eV": "The substrate's conduction edge less the Fermi level.", "hole_barrier_eV": "The Fermi level less the substrate's valence edge.", "work_of_separation_J_per_m2": "The energy to part the interface into two relaxed slabs, with the film still strained.", "shortest_distance_across_A": "The shortest distance between an atom of the substrate and one of the film.", "interface_dipole_eV": "How far joining raises the film's levels against the substrate's, from where a common vacuum level puts them."}, "search": ["the learned potential PET-MAD, with D3's dispersion, relaxed 32 placings, and has a work of separation of 0.94 J/m² for this one", "Sc₂Si₂O₇ ends, before relaxing and in one cell of its face, in ScO₂, Si₂O₃ at 1.6 Å, ScO₂ at 3.1 Å"], "other_endings": [], "bonding": "shortest distance across 2.34 Å (Ag–O, the film's atom first); contacts within 1.17 times their covalent radii and 0.7 Å of both atoms' shortest: Ag–O 3.4 per nm² at 2.34 Å, Ag–Sc 10.1 per nm² at 2.81–3.48 Å", "structure": {"cell_A": [[3.248, 6.353, 0.0], [-6.114, 6.353, 0.0], [0.0, 0.0, 44.8]], "symbols": "Sc O O Si Si O O O O O Sc Sc O O Si Si O O O O O Sc Sc O O Si Si O O O O O Sc Sc O O Si Si O O O O O Sc Sc O O Si Si O O O O O Sc Sc O O Si Si O O O O O Sc Sc O O Si Si O O O O O Sc Sc O O Si Si O O O O O Sc Sc O O Si Si O O O O O Sc Sc O O Si Si O O O O O Sc Ag Ag Ag Ag Ag Ag Ag Ag Ag Ag Ag Ag Ag Ag Ag Ag Ag Ag Ag Ag Ag Ag Ag Ag Ag Ag Ag Ag Ag Ag Ag Ag Ag Ag Ag Ag Ag Ag Ag Ag", "substrate_atoms": 110, "positions_from_the_learned_potential_A": [[-0.72, 3.18, 6.6], [0.71, 1.76, 6.52], [-3.58, 10.95, 6.52], [1.69, 4.95, 7.85], [-4.56, 7.75, 7.85], [-3.77, 6.35, 7.71], [0.4, 3.93, 8.05], [-3.27, 8.78, 8.05], [-3.52, 11.27, 9.22], [0.65, 1.44, 9.22], [-0.72, 3.18, 9.63], [-0.0, 0.0, 10.56], [-0.07, 4.68, 10.87], [-2.8, 8.03, 10.87], [-3.74, 8.11, 12.2], [0.87, 4.6, 12.2], [1.62, 3.18, 12.2], [-4.96, 7.03, 12.2], [2.09, 5.68, 12.2], [-2.81, 8.03, 13.54], [-0.05, 4.68, 13.54], [3.25, 6.35, 13.82], [-0.72, 3.18, 14.83], [0.66, 1.5, 15.11], [-3.53, 11.2, 15.11], [1.66, 4.93, 16.45], [-4.52, 7.78, 16.45], [-3.77, 6.35, 16.45], [0.44, 3.85, 16.45], [-3.3, 8.86, 16.45], [-3.53, 11.2, 17.79], [0.66, 1.5, 17.79], [-0.72, 3.18, 18.07], [3.25, 6.35, 19.08], [-0.05, 4.68, 19.36], [-2.81, 8.03, 19.36], [-3.74, 8.11, 20.7], [0.87, 4.6, 20.7], [1.62, 3.18, 20.7], [-4.96, 7.03, 20.7], [2.09, 5.68, 20.7], [-2.81, 8.03, 22.03], [-0.06, 4.67, 22.03], [3.25, 6.35, 22.31], [-0.7, 3.15, 23.27], [-5.37, 7.75, 23.65], [2.51, 4.95, 23.65], [1.57, 4.97, 24.99], [-4.44, 7.73, 24.99], [-3.5, 6.42, 25.13], [0.42, 3.81, 24.91], [-3.28, 8.9, 24.91], [-3.63, 11.18, 26.32], [0.76, 1.52, 26.32], [-0.68, 2.95, 26.36], [-2.15, 9.53, 6.6], [-0.72, 8.11, 6.52], [-2.15, 4.6, 6.52], [-2.99, 4.95, 7.85], [0.12, 7.75, 7.85], [0.91, 6.35, 7.71], [-1.03, 10.28, 8.05], [-1.84, 2.42, 8.05], [-2.09, 4.91, 9.22], [-0.78, 7.79, 9.22], [-2.15, 9.53, 9.63], [-1.43, 6.35, 10.56], [-1.5, 11.03, 10.87], [-1.37, 1.67, 10.87], [0.94, 8.11, 12.2], [-3.81, 4.6, 12.2], [0.19, 9.53, 12.2], [-0.28, 7.03, 12.2], [-2.59, 5.68, 12.2], [-1.38, 1.67, 13.54], [-1.49, 11.03, 13.54], [-1.43, 6.35, 13.82], [-2.15, 9.53, 14.83], [-0.77, 7.85, 15.11], [-2.1, 4.85, 15.11], [-3.02, 4.93, 16.45], [0.16, 7.78, 16.45], [0.91, 6.35, 16.45], [-0.99, 10.2, 16.45], [-1.87, 2.5, 16.45], [-2.1, 4.85, 17.79], [-0.77, 7.85, 17.79], [-2.15, 9.53, 18.07], [-1.43, 6.35, 19.08], [-1.49, 11.03, 19.36], [-1.38, 1.67, 19.36], [0.94, 8.11, 20.7], [-3.81, 4.6, 20.7], [0.19, 9.53, 20.7], [-0.28, 7.03, 20.7], [-2.59, 5.68, 20.7], [-1.37, 1.67, 22.03], [-1.5, 11.04, 22.03], [-1.43, 6.35, 22.32], [-2.16, 9.55, 23.27], [-0.84, 7.87, 23.65], [-2.03, 4.84, 23.65], [-2.91, 4.93, 25.03], [0.05, 7.78, 25.03], [0.64, 6.28, 25.13], [-1.04, 10.39, 24.85], [-1.83, 2.31, 24.85], [-2.08, 4.5, 26.36], [-0.78, 8.2, 26.35], [-2.18, 9.75, 26.36], [-2.71, 5.71, 38.28], [-0.55, 4.44, 36.99], [-2.71, 5.71, 35.49], [-0.55, 4.43, 34.09], [-2.72, 5.71, 32.69], [-0.53, 4.42, 31.28], [-2.79, 5.68, 29.89], [-0.62, 4.67, 28.57], [1.6, 3.17, 38.28], [-2.35, 8.25, 36.99], [1.61, 3.17, 35.49], [-2.35, 8.24, 34.09], [1.61, 3.16, 32.63], [-2.36, 8.27, 31.28], [1.62, 3.17, 29.62], [-2.26, 8.03, 28.57], [-0.19, 6.98, 38.28], [1.97, 5.71, 36.99], [-0.19, 6.98, 35.49], [1.97, 5.7, 34.09], [-0.18, 6.97, 32.69], [2.01, 5.68, 31.17], [-0.09, 7.02, 29.89], [1.94, 5.79, 28.34], [-1.99, 10.79, 38.28], [0.17, 9.52, 36.99], [-1.98, 10.79, 35.49], [0.17, 9.52, 34.09], [-1.99, 10.81, 32.63], [0.18, 9.52, 31.24], [-2.0, 10.74, 29.64], [0.18, 9.53, 28.4], [-0.92, 1.89, 38.28], [-4.87, 6.98, 36.99], [-0.91, 1.9, 35.49], [-4.87, 6.97, 34.09], [-0.91, 1.87, 32.63], [-4.9, 7.01, 31.17], [-0.88, 1.96, 29.64], [-4.82, 6.91, 28.34]], "relaxed_positions_A": [[-0.72, 3.18, 6.6], [0.71, 1.76, 6.52], [-3.58, 10.95, 6.52], [1.69, 4.95, 7.85], [-4.56, 7.75, 7.85], [-3.77, 6.35, 7.71], [0.4, 3.93, 8.05], [-3.27, 8.78, 8.05], [-3.52, 11.27, 9.22], [0.65, 1.44, 9.22], [-0.72, 3.18, 9.63], [-0.0, 0.0, 10.56], [-0.07, 4.68, 10.87], [-2.8, 8.03, 10.87], [-3.74, 8.11, 12.2], [0.87, 4.6, 12.2], [1.62, 3.18, 12.2], [-4.96, 7.03, 12.2], [2.09, 5.68, 12.2], [-2.81, 8.03, 13.54], [-0.05, 4.68, 13.54], [3.25, 6.35, 13.82], [-0.72, 3.18, 14.83], [0.66, 1.5, 15.11], [-3.53, 11.2, 15.11], [1.66, 4.93, 16.45], [-4.52, 7.78, 16.45], [-3.77, 6.35, 16.45], [0.44, 3.85, 16.45], [-3.3, 8.86, 16.45], [-3.53, 11.2, 17.79], [0.66, 1.5, 17.79], [-0.72, 3.18, 18.07], [3.25, 6.35, 19.08], [-0.05, 4.68, 19.36], [-2.81, 8.03, 19.36], [-3.74, 8.11, 20.7], [0.87, 4.6, 20.7], [1.62, 3.18, 20.7], [-4.96, 7.03, 20.7], [2.09, 5.68, 20.7], [-2.8, 8.03, 22.03], [-0.06, 4.68, 22.03], [3.25, 6.35, 22.33], [-0.7, 3.16, 23.28], [-5.37, 7.77, 23.63], [2.5, 4.94, 23.63], [1.58, 4.97, 24.99], [-4.44, 7.74, 24.99], [-3.51, 6.43, 25.1], [0.42, 3.81, 24.91], [-3.28, 8.9, 24.91], [-3.61, 11.18, 26.31], [0.75, 1.53, 26.31], [-0.7, 2.97, 26.37], [-2.15, 9.53, 6.6], [-0.72, 8.11, 6.52], [-2.15, 4.6, 6.52], [-2.99, 4.95, 7.85], [0.12, 7.75, 7.85], [0.91, 6.35, 7.71], [-1.03, 10.28, 8.05], [-1.84, 2.42, 8.05], [-2.09, 4.91, 9.22], [-0.78, 7.79, 9.22], [-2.15, 9.53, 9.63], [-1.43, 6.35, 10.56], [-1.5, 11.03, 10.87], [-1.37, 1.67, 10.87], [0.94, 8.11, 12.2], [-3.81, 4.6, 12.2], [0.19, 9.53, 12.2], [-0.28, 7.03, 12.2], [-2.59, 5.68, 12.2], [-1.38, 1.67, 13.54], [-1.49, 11.03, 13.54], [-1.43, 6.35, 13.82], [-2.15, 9.53, 14.83], [-0.77, 7.85, 15.11], [-2.1, 4.85, 15.11], [-3.02, 4.93, 16.45], [0.16, 7.78, 16.45], [0.91, 6.35, 16.45], [-0.99, 10.2, 16.45], [-1.87, 2.5, 16.45], [-2.1, 4.85, 17.79], [-0.77, 7.85, 17.79], [-2.15, 9.53, 18.07], [-1.43, 6.35, 19.08], [-1.49, 11.03, 19.36], [-1.38, 1.67, 19.36], [0.94, 8.11, 20.7], [-3.81, 4.6, 20.7], [0.19, 9.53, 20.7], [-0.28, 7.03, 20.7], [-2.59, 5.68, 20.7], [-1.36, 1.67, 22.02], [-1.5, 11.04, 22.02], [-1.43, 6.35, 22.34], [-2.17, 9.55, 23.28], [-0.83, 7.88, 23.64], [-2.03, 4.83, 23.64], [-2.92, 4.93, 25.01], [0.06, 7.78, 25.01], [0.64, 6.28, 25.1], [-1.04, 10.39, 24.84], [-1.82, 2.32, 24.84], [-2.1, 4.5, 26.34], [-0.77, 8.21, 26.34], [-2.17, 9.74, 26.37], [-2.71, 5.71, 38.33], [-0.54, 4.44, 37.04], [-2.7, 5.72, 35.54], [-0.55, 4.44, 34.13], [-2.71, 5.72, 32.73], [-0.54, 4.43, 31.35], [-2.78, 5.69, 29.91], [-0.6, 4.62, 28.64], [1.61, 3.17, 38.33], [-2.34, 8.26, 37.04], [1.62, 3.18, 35.54], [-2.34, 8.25, 34.13], [1.61, 3.17, 32.67], [-2.35, 8.26, 31.35], [1.61, 3.17, 29.71], [-2.29, 8.08, 28.63], [-0.18, 6.98, 38.33], [1.98, 5.71, 37.04], [-0.18, 6.99, 35.54], [1.98, 5.71, 34.13], [-0.17, 6.98, 32.73], [2.01, 5.69, 31.22], [-0.11, 7.01, 29.91], [1.95, 5.75, 28.39], [-1.98, 10.8, 38.33], [0.18, 9.53, 37.04], [-1.97, 10.8, 35.54], [0.18, 9.52, 34.13], [-1.98, 10.81, 32.67], [0.18, 9.52, 31.28], [-2.0, 10.75, 29.69], [0.18, 9.52, 28.44], [-0.91, 1.9, 38.33], [-4.86, 6.99, 37.04], [-0.9, 1.9, 35.54], [-4.86, 6.98, 34.13], [-0.91, 1.88, 32.67], [-4.89, 7.01, 31.22], [-0.89, 1.94, 29.69], [-4.84, 6.94, 28.39]], "largest_force_eV_per_A": 0.069}, "run_times": ["structure search with the learned potential PET-MAD and D3 (150 atoms): 306 s on 16 vCPUs (AMD EPYC).", "r²SCAN+rVV10 potentials and edges of a bulk crystal in our DFT code (11 atoms): 5 s on 16 vCPUs (AMD EPYC).", "HSE06 band edges of a bulk crystal in our DFT code (11 atoms): 7 s on 16 vCPUs (AMD EPYC).", "r²SCAN+rVV10 relaxation of a slab in our DFT code, 3 runs (40 to 150 atoms): 31 to 863 s each on 16 vCPUs (AMD EPYC, Intel Xeon).", "r²SCAN+rVV10 single point of a slab in our DFT code, 3 runs (40 to 150 atoms): 51 to 400 s each on 16 vCPUs (AMD EPYC)."]}